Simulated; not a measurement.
{"property": "nucleation of a metal on a surface: a small cluster, flat against heaped", "metal": "Mn", "atoms": 6, "substrate": "Al(111)", "series": ["Mn clusters on Al(111), by the number of atoms", "Clusters of 6 atoms on Al(111), by the metal", "Clusters of 6 Mn atoms, by the substrate"], "slab": "The slab was cut from the bulk crystal, and its lowest 32 atoms are held. Its cell has 64 atoms.", "method": "Plane-wave PAW DFT, with a dipole correction, a 3×3 k-mesh and 0.15 eV of Gaussian smearing, from which the energies are extrapolated to none. r²SCAN+rVV10 (cutoff 510 eV) chose the structures. RPBE (420 eV) and PBEsol (420 eV) relaxed those again wherever they give a value, with no wider search. Each of these has its own lattice constant. In the DFT code each final energy had a search for lower electronic states with collinear spins, which doesn't try every magnetic order. There is no spin–orbit, zero-point or thermal term, and no vibrations were calculated. The free atom is in each method's lowest state, which needn't be the real atom's.", "search": "The learned potentials PET-MAD-S v1.6.0 and PET-OMat-S v1.0.0 (with D3) relaxed 240 random, grown and altered starts, and any that split or came within 4.3 Å of its periodic image was dropped. r²SCAN+rVV10 at 450 eV on a 2×2 k-mesh shifted off Γ began to relax 24 of their low structures, and went on with 9, of which 4 had the full settings. A potential also chose some of the relaxations' steps, but every structure here ends on DFT's own forces (at most 0.06 eV/Å, or 0.08 in the other relaxed methods).", "definitions": "A cluster is heaped if an atom sits on top of others, or stands over 1.2 Å above one and clearly further from the slab, so an upright one counts. Any other is called flat, and can be tilted, puckered or even three-dimensional. Either may be a saddle. One under which a bond of the slab has parted counts apart, as reacted. Reactions, alloying and defects weren't searched for. But for their difference, the energies are of the lower of flat and heaped, and a positive binding is a gain.", "known_errors": "This method missed our own marks against measurements. In r²SCAN+rVV10, dimers' binding on metals had a median error of 47% (0.09 eV; always guessing the measured median gives 34%), too strong in 6 of 14, with the right sign in 10 of 11 changes over 0.1 eV. Lone atoms' binding, nearly all on metals, had a median error of 26% (0.53 eV; always guessing the measured median gives 15%), too strong in 21 of 26, with the right sign in 48 of 62 changes over 0.1 eV. Whether the flat cluster of six is the lower gave the observed wetting in 50 of 59 pairs, and wrongly said 'wets' in 9 and 'does not wet' in 0, while guessing that metals alone are wetted gets 50. No nitride, silica or passivated face was among these. A search of twice the effort from another seed, on 25 random pairs of this sort, ended over 0.1 eV lower for 8 of 129 structures and as much higher for 1 (by at most 1.2 eV, or 11% of that one's binding against free atoms). It found 6 forms that the first hadn't, and missed 3. With a denser mesh (and a metal one layer thicker) or a wider sheet, the binding per atom of 12 clusters of four against free atoms moved by at most 0.09 eV (2%). Heaped less flat moved by at most 0.11 eV (10% of its mean size), but for one case whose new search missed the lowest heap, by 2.0 eV.", "doubts": ["Some of these results are doubtful; see the notes after them."], "energies_eV": {"heaped less flat, for the whole cluster (positive if flat is lower)": {"r²SCAN+rVV10": 0.21, "RPBE": 0.25}, "binding per atom, against lone adatoms": {"r²SCAN+rVV10": 0.57, "RPBE": 0.6, "PBEsol": 0.82}, "binding of the last atom, against a lone adatom": {"r²SCAN+rVV10": 0.75, "RPBE": 0.76, "PBEsol": 1.05}, "binding per atom, against free atoms": {"r²SCAN+rVV10": 2.71, "RPBE": 2.45, "PBEsol": 3.34}, "binding against two clusters, of 4 and 2 atoms": {"r²SCAN+rVV10": 1.05, "RPBE": 1.06, "PBEsol": 1.48}, "binding against two clusters, of 3 and 3 atoms": {"r²SCAN+rVV10": 0.89, "RPBE": 0.76, "PBEsol": 0.99}}, "agreement_on_the_sign": {"heaped less flat, for the whole cluster (positive if flat is lower)": "all 2 methods agree", "binding per atom, against lone adatoms": "all 3 methods agree"}, "changes_of_form": ["In PBEsol the heaped cluster reacted with the surface."], "reacted_over_the_lowest_intact_in_r²SCAN+rVV10_eV": -1.83, "structures_in_r²SCAN+rVV10": {"surface_cell_ang": [[11.28, 0.0], [5.64, 9.77]], "flat": {"shape": "planar", "raised_atoms": 0, "distances_between_neighbours_ang": [2.62, 2.63, 2.65, 2.7, 2.71, 2.71, 2.72, 2.76, 2.77], "each_atom's_nearest_in_the_slab_ang": ["Al 2.63, Al 2.69, Al 2.72", "Al 2.63, Al 2.64, Al 2.73", "Al 2.61, Al 2.64, Al 2.71", "Al 2.60, Al 2.66, Al 2.70", "Al 2.64, Al 2.67, Al 2.72", "Al 2.67, Al 2.71, Al 2.73"], "heights_over_the_clean_slab's_highest_atom_but_H_ang": [2.07, 2.01, 2.04, 2.01, 2.03, 2.02], "largest_move_of_a_slab_atom_but_H_ang": 0.17, "atoms'_Hirshfeld_moments_muB": [4.3, -4.2, 4.3, 4.3, -4.3, -3.9], "moment_of_the_cell_muB": 0.1, "work_function_eV": 3.93, "binding_within_the_cluster_lifted_off_and_frozen_eV": 6.17, "binding_of_that_frozen_cluster_to_the_slab_eV": 10.11, "distance_to_its_periodic_image_ang": 5.9, "atoms_from_its_middle_ang": ["Mn 1.19 -1.82 0.04", "Mn -1.50 -2.09 -0.02", "Mn -2.89 0.24 0.01", "Mn 0.92 2.73 -0.02", "Mn 2.52 0.55 0.00", "Mn -0.24 0.38 -0.01"], "nearest_slab_atoms_ang": ["Al -0.32 3.76 -2.06", "Al -3.11 -1.30 -2.08", "Al -1.69 -3.76 -2.03", "Al 2.66 -1.23 -2.06", "Al -0.26 -1.23 -2.19", "Al 4.07 1.23 -2.03", "Al -1.66 1.35 -2.05", "Al 1.15 1.21 -2.20", "Al 1.13 -3.68 -1.91", "Al 2.59 3.64 -1.94", "Al -4.47 1.24 -1.95"]}, "heaped": {"shape": "three-dimensional", "raised_atoms": 1, "distances_between_neighbours_ang": [2.57, 2.58, 2.58, 2.59, 2.69, 2.79, 2.79, 2.86, 2.87, 2.87], "each_atom's_nearest_in_the_slab_ang": ["Al 2.59, Al 2.63, Al 2.66", "Al 2.60, Al 2.60", "Al 2.57, Al 2.59", "Al 2.60, Al 2.61, Al 2.96", "Al 2.60, Al 2.66, Al 2.69", "Al 2.96"], "heights_over_the_clean_slab's_highest_atom_but_H_ang": [1.93, 2.07, 2.03, 2.1, 1.98, 2.99], "largest_move_of_a_slab_atom_but_H_ang": 0.23, "atoms'_Hirshfeld_moments_muB": [-4.1, -4.3, 4.2, -4.3, -4.2, 4.2], "moment_of_the_cell_muB": -8.6, "work_function_eV": 3.98, "binding_within_the_cluster_lifted_off_and_frozen_eV": 6.82, "binding_of_that_frozen_cluster_to_the_slab_eV": 9.25, "distance_to_its_periodic_image_ang": 6.7, "atoms_from_its_middle_ang": ["Mn 0.24 -2.40 -0.25", "Mn 2.35 -0.46 -0.11", "Mn 1.23 2.10 -0.15", "Mn -1.55 1.81 -0.08", "Mn -2.24 -0.97 -0.21", "Mn -0.03 -0.07 0.81"], "nearest_slab_atoms_ang": ["Al 1.91 3.39 -2.27", "Al -1.06 -1.75 -2.39", "Al 0.30 0.60 -2.06", "Al 3.18 0.93 -2.14", "Al -0.86 3.25 -2.13", "Al 1.80 -1.79 -2.28", "Al -2.53 0.71 -2.24", "Al 0.45 -4.22 -2.17", "Al -3.94 -1.66 -2.17", "Al 4.53 -1.59 -2.04", "Al -3.72 3.17 -2.07"]}, "reacted": {"shape": "three-dimensional", "distances_between_neighbours_ang": [2.59, 2.63, 2.73, 2.75, 2.87], "each_atom's_nearest_in_the_slab_ang": ["Al 2.43, Al 2.47, Al 2.51, Al 2.51, Al 2.54, Al 2.55", "Al 2.65, Al 2.68, Al 2.72, Al 2.73, Al 2.75", "Al 2.58, Al 2.60, Al 2.67", "Al 2.48, Al 2.51, Al 2.53, Al 2.57, Al 2.62, Al 2.66", "Al 2.55, Al 2.58, Al 2.59, Al 2.60, Al 2.66", "Al 2.47, Al 2.53, Al 2.54, Al 2.59, Al 2.65, Al 2.66"], "heights_over_the_clean_slab's_highest_atom_but_H_ang": [-0.44, 1.69, 1.91, -0.36, 1.62, -0.24], "slab_bonds_parted": {"Al–Al": 26}, "largest_move_of_a_slab_atom_but_H_ang": 2.97, "atoms'_Hirshfeld_moments_muB": [2.7, 4.2, -4.3, 2.8, -3.7, -2.8], "moment_of_the_cell_muB": -1.3, "work_function_eV": 4.08, "distance_to_its_periodic_image_ang": 4.8, "atoms_from_its_middle_ang": ["Mn -2.20 1.55 -1.14", "Mn -0.68 0.37 0.99", "Mn 1.73 -2.02 1.22", "Mn -0.97 3.83 -1.06", "Mn -0.99 -2.34 0.92", "Mn 3.10 -1.39 -0.94"], "nearest_slab_atoms_ang": ["Al -4.43 1.03 -0.32", "Al 3.67 -3.71 -0.33", "Al -1.19 2.49 -3.19", "Al 0.89 5.31 -0.36", "Al -3.35 3.63 -0.26", "Al 0.32 1.55 -1.17", "Al -2.48 -0.90 -0.62", "Al 4.29 0.83 -0.71", "Al 2.98 0.03 -3.04", "Al -2.66 0.01 -3.11", "Al -1.96 -4.23 -0.49", "Al 0.21 4.97 -3.03", "Al 0.47 -1.18 -0.87", "Al 4.42 -2.40 -2.93", "Al 0.78 -3.91 -0.30", "Al -3.57 -2.62 1.04", "Al 0.37 2.91 1.04", "Al 5.72 -1.58 -0.51", "Al -4.04 2.43 -2.86", "Al 2.02 0.57 0.65", "Al -2.62 4.88 -2.89", "Al 1.65 -2.50 -2.92"]}}, "lone_adatom": {"binding_against_the_free_atom_eV": {"r²SCAN+rVV10": 2.14, "RPBE": 1.85, "PBEsol": 2.51}, "in_r²SCAN+rVV10": {"each_atom's_nearest_in_the_slab_ang": ["Al 2.62, Al 2.62, Al 2.64"], "heights_over_the_clean_slab's_highest_atom_but_H_ang": [2.0], "largest_move_of_a_slab_atom_but_H_ang": 0.07, "atoms'_Hirshfeld_moments_muB": [4.7], "moment_of_the_cell_muB": 4.8, "work_function_eV": 3.95}}, "free_atom's_unpaired_electrons": {"r²SCAN+rVV10": 5.0, "RPBE": 5.0, "PBEsol": 5.0}, "clean_slab_in_r²SCAN+rVV10": {"work_function_eV": 4.14}, "other_runs": "Those of the lone adatom, the clean slab and the other references are in this pair's record of two atoms, and each smaller cluster's in its own.", "notes_on_the_results": {"doubts": ["With 6 Mn a learned potential gave a lower structure that came too near its periodic image, such as an endless chain, so a larger cell may hold a lower and longer shape.", "With 2, 5 and 6 Mn a reacted structure lies lower in r²SCAN+rVV10, so the intact ones that the energies use are only metastable."]}, "run_times": ["search for a cluster's structures on the learned potential PET-MAD-S v1.6.0 (70 atoms): 1,082 s on 8 vCPUs (AMD EPYC).", "search for a cluster's structures on the learned potential PET-OMat-S v1.0.0 (70 atoms): 404 s on 8 vCPUs (Intel Xeon).", "r²SCAN+rVV10 points of a first look at a cluster (first steps chosen on PET-MAD-S v1.6.0, corrected to them), in the DFT code, 15 runs (70 atoms): 160 to 878 s each on 8 vCPUs (AMD EPYC, AMD EPYC 9755, Intel Xeon).", "r²SCAN+rVV10 points of a first look at a cluster (first steps chosen on PET-OMat-S v1.0.0, corrected to them), in the DFT code, 9 runs (70 atoms): 136 to 500 s each on 8 vCPUs (AMD EPYC, AMD EPYC 9755, Intel Xeon).", "r²SCAN+rVV10 points that relax a cluster (first steps chosen on PET-OMat-S v1.0.0, corrected to them), in the DFT code, 8 runs (70 atoms): 128 to 621 s each on 8 vCPUs (AMD EPYC, Intel Xeon).", "r²SCAN+rVV10 points that relax a cluster (first steps chosen on PET-MAD-S v1.6.0, corrected to them), in the DFT code (70 atoms): 503 s on 8 vCPUs (Intel Xeon).", "r²SCAN+rVV10 points that relax a cluster, with the search for lower states (first steps chosen on PET-OMat-S v1.0.0, corrected to them), in the DFT code, 3 runs (70 atoms): 757 to 1,927 s each on 16 vCPUs (AMD EPYC, Intel Xeon).", "r²SCAN+rVV10 points that relax a cluster, with the search for lower states (first steps chosen on PET-MAD-S v1.6.0, corrected to them), in the DFT code (70 atoms): 1,475 s on 16 vCPUs (AMD EPYC).", "RPBE points that relax a cluster, with the search for lower states (first steps chosen on PET-OMat-S v1.0.0, corrected to them), in the DFT code (70 atoms): 1,023 s on 16 vCPUs (Intel Xeon).", "PBEsol points that relax a cluster, with the search for lower states (first steps chosen on PET-OMat-S v1.0.0, corrected to them), in the DFT code (70 atoms): 456 s on 16 vCPUs (Intel Xeon).", "r²SCAN+rVV10 single points of a cluster lifted off its slab, with the search for lower states, in the DFT code, 2 runs (6 atoms): 574 to 1,332 s each on 8 vCPUs (Intel Xeon).", "RPBE points that relax a cluster, with the search for lower states (first steps chosen on PET-MAD-S v1.6.0, corrected to them), in the DFT code (70 atoms): 317 s on 16 vCPUs (AMD EPYC).", "PBEsol points that relax a cluster, with the search for lower states (first steps chosen on PET-MAD-S v1.6.0, corrected to them), in the DFT code (70 atoms): 2,551 s on 16 vCPUs (Intel Xeon).", "PBEsol points that relax a cluster, with the search for lower states, in the DFT code (70 atoms): 373 s on 16 vCPUs (AMD EPYC)."]}